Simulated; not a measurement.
{"series": "Adsorption of aromatic rings on β-Si₃N₄(0001) with 6.0 NH₂ and 6.0 NH per nm²", "what_changes": "the ring", "about": "These values are gathered from the members' own records, and the series may have further members that aren't given here. A pair of members is compared in the methods that have both. The methods disagree on it if two put it in opposite orders, each by more than any stated margin, and it's otherwise too close to tell if one is within that margin. Signs are counted likewise. A percentage is null where the mean size is within the margin. Agreement between methods doesn't show that they're right.", "quantities": [{"quantity": "adsorption energy, in eV", "methods_and_checks": ["Plane-wave PAW DFT, with one adsorbate in a periodic slab's cell. A learned potential proposed the poses, r²SCAN+rVV10 relaxed the best, and the other functionals took its lowest structure, which they relaxed again on metals and left as it was elsewhere, so another form may be lower in them. Each value is for the lowest structure found in which the adsorbate stays whole, counted from the clean slab and the free adsorbate, and is negative for binding. A member that reacted in every start, or in effect in its lowest structure, is missing. Reactions weren't searched for and no barrier was calculated, so a member with no remark on a lower product may be only metastable too. Members can also differ in their cell, as each one's coverage shows, and unlike surfaces in their slab's thickness and in how fully they're ended."], "members": [{"member": "C6H6", "note": "0.7 per nm²; no bond to the surface; its class is unchecked against measurements", "r²SCAN+rVV10": -0.37, "rev-vdW-DF2": -0.31, "RPBE-D3": -0.39, "HSE06-D3": -0.42, "ωB97M-V": -0.4}, {"member": "pyridine", "note": "0.7 per nm²; no bond to the surface; its class is unchecked against measurements", "r²SCAN+rVV10": -0.42, "rev-vdW-DF2": -0.35, "RPBE-D3": -0.43, "HSE06-D3": -0.45, "ωB97M-V": -0.46}, {"member": "pyrrole", "note": "0.7 per nm²; hydrogen-bonded; its class is unchecked against measurements", "r²SCAN+rVV10": -0.56, "rev-vdW-DF2": -0.48, "RPBE-D3": -0.56, "HSE06-D3": -0.58, "ωB97M-V": -0.57}, {"member": "thiophene", "note": "0.7 per nm²; no bond to the surface; its class is unchecked against measurements", "r²SCAN+rVV10": -0.41, "rev-vdW-DF2": -0.34, "RPBE-D3": -0.42, "HSE06-D3": -0.46, "ωB97M-V": -0.44}, {"member": "imidazole", "note": "0.7 per nm²; hydrogen-bonded; its class is unchecked against measurements", "r²SCAN+rVV10": -0.59, "rev-vdW-DF2": -0.52, "RPBE-D3": -0.61, "HSE06-D3": -0.64, "ωB97M-V": -0.6}, {"member": "triazole", "note": "0.7 per nm²; hydrogen-bonded; its class is unchecked against measurements", "r²SCAN+rVV10": -0.7, "rev-vdW-DF2": -0.63, "RPBE-D3": -0.7, "HSE06-D3": -0.73, "ωB97M-V": -0.69}, {"member": "benzotriazole", "note": "0.7 per nm²; hydrogen-bonded; its class is unchecked against measurements", "r²SCAN+rVV10": -0.79, "rev-vdW-DF2": -0.72, "RPBE-D3": -0.8, "HSE06-D3": -0.87, "ωB97M-V": -0.79}], "agreement": {"margin": 0.05, "all methods": {"on_each_member's_sign": {"agree": 7, "disagree": 0}, "on_each_pair's_order": {"agree": 17, "disagree": 0, "too_close_to_tell": 4}}, "rev-vdW-DF2 against r²SCAN+rVV10": {"on_each_member's_sign": {"agree": 7, "disagree": 0}, "on_each_pair's_order": {"agree": 17, "disagree": 0, "too_close_to_tell": 4}, "mean_difference": 0.07, "mean_absolute_difference_as_percent_of_the_mean_size": 12.8, "mean_absolute_difference_in_changes_between_members_as_percent_of_their_mean_size": 3.0}, "RPBE-D3 against r²SCAN+rVV10": {"on_each_member's_sign": {"agree": 7, "disagree": 0}, "on_each_pair's_order": {"agree": 17, "disagree": 0, "too_close_to_tell": 4}, "mean_difference": -0.01, "mean_absolute_difference_as_percent_of_the_mean_size": 1.8, "mean_absolute_difference_in_changes_between_members_as_percent_of_their_mean_size": 5.0}, "HSE06-D3 against r²SCAN+rVV10": {"on_each_member's_sign": {"agree": 7, "disagree": 0}, "on_each_pair's_order": {"agree": 17, "disagree": 0, "too_close_to_tell": 4}, "mean_difference": -0.0443, "mean_absolute_difference_as_percent_of_the_mean_size": 8.1, "mean_absolute_difference_in_changes_between_members_as_percent_of_their_mean_size": 11.9}, "ωB97M-V against r²SCAN+rVV10": {"on_each_member's_sign": {"agree": 7, "disagree": 0}, "on_each_pair's_order": {"agree": 17, "disagree": 0, "too_close_to_tell": 4}, "mean_difference": -0.0157, "mean_absolute_difference_as_percent_of_the_mean_size": 3.4, "mean_absolute_difference_in_changes_between_members_as_percent_of_their_mean_size": 11.4}}}]}